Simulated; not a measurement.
{"property": "wetting of a surface by a metal: the energies of its first pseudomorphic layers", "metal": "Ta", "substrate": "Pd(100)", "series": ["Whole layers on Pd(100), by the metal", "Whole layers of Ta, by the substrate"], "slab": "The slab was cut from the bulk crystal, and its lowest 2 atoms are held. Its cell has 9 atoms.", "method": "Plane-wave PAW DFT, with a dipole correction, a 17×17 k-mesh and 0.15 eV of Gaussian smearing, from which the energies are extrapolated to none. r²SCAN+rVV10 (cutoff 450 eV) chose the structures. PBEsol (420 eV), rev-vdW-DF2 (420 eV) and RPBE (420 eV) relaxed those again wherever they give a value, with no wider search. Each of these has its own lattice constant. In the DFT code each final energy had a search for lower electronic states with collinear spins, which doesn't try every magnetic order. There is no spin–orbit, zero-point or thermal term, and no vibrations were calculated. The free atom is in each method's lowest state, which needn't be the real atom's.", "search": "Each layer has one atom in the face's smallest cell. It was relaxed from each deep hollow of the best stack so far. Each method then relaxed the best again from a shifted start with no symmetry, while the other places may be saddles. The buried layer began as the first, with its atom and the substrate's top one swapped. The face's smallest cell allows nothing with a longer period, such as a slightly denser or looser layer, a dislocation, a ripple, or an alloy or antiferromagnetic order within a layer, any of which could lie lower. The clean face is unreconstructed too, which favours wetting where the real one reconstructs.", "definitions": "A layer's energy is the best stack's with it less the best without it, for each atom, over the unstrained bulk metal. If the first is negative, a whole layer is lower than large islands on this bare surface, so the metal wets it in equilibrium. If it's positive, this pseudomorphic layer alone doesn't wet.", "known_errors": "This method missed our own mark against measurements. In r²SCAN+rVV10 the first layer's sign gave the observed growth in 29 of 35 pairs, and wrongly said 'wets' in 1 and 'does not wet' in 5, while guessing that metals alone are wetted gets 29. Most of the latter misses are cobalt's. Real growth needn't be in equilibrium, and no nitride or carbide was among those pairs. On twelve of their own faces, metals' layers, which should be zero, were within 0.04 eV of it (about 1% of their cohesive energies). The smallest cell can hold a layer that isn't stable. Growing a stack layer by layer can miss a lower one. ", "doubts": ["Some of these results are doubtful; see the notes after them."], "layers'_energies_over_the_bulk_metal_eV": {"layer 1": {"r²SCAN+rVV10": 0.27, "PBEsol": 0.18, "rev-vdW-DF2": 0.21, "RPBE": 0.36}, "layer 2": {"r²SCAN+rVV10": -0.37, "PBEsol": -0.35, "rev-vdW-DF2": -0.36, "RPBE": -0.36}, "layer 3": {"r²SCAN+rVV10": 0.32, "PBEsol": 0.32, "rev-vdW-DF2": 0.31, "RPBE": 0.31}}, "agreement_on_the_sign": {"layer 1": "all 4 methods agree", "layer 2": "all 4 methods agree", "layer 3": "all 4 methods agree"}, "first_layer's_change_of_the_surface_energy_J_per_m2": {"r²SCAN+rVV10": 0.57, "PBEsol": 0.37, "rev-vdW-DF2": 0.45, "RPBE": 0.74}, "first_layer's_binding_against_free_atoms_eV": {"r²SCAN+rVV10": 8.04, "PBEsol": 8.76, "rev-vdW-DF2": 8.04, "RPBE": 7.11}, "first_layer_buried_under_the_substrate's_top_layer_over_lying_on_it_eV": {"r²SCAN+rVV10": -1.43, "PBEsol": -1.45, "rev-vdW-DF2": -1.46, "RPBE": -1.54}, "free_atom's_unpaired_electrons": {"r²SCAN+rVV10": 3.0, "PBEsol": 3.0, "rev-vdW-DF2": 3.0, "RPBE": 3.0}, "bulk_metal_cohesive_energy_eV": {"r²SCAN+rVV10": 8.31, "PBEsol": 8.93, "rev-vdW-DF2": 8.26, "RPBE": 7.48}, "in_r²SCAN+rVV10": {"surface_cell_ang": [[2.751, 0.0], [0.0, 2.751]], "bulk_metal": "bcc, with a = 3.294 Å", "principal_strains_of_the_layers_percent": {"against its own bcc (100)": [-16.5, -16.5], "against fcc (100) at the same volume per atom": [-6.3, -6.3]}, "clean_slab": {"work_function_eV": 5.13}, "with 1 layer": {"neighbours_beneath_from_the_first_layer_up": ["4 Pd at 2.76 Å, and straight above Pd at a depth of 3.98 Å"], "bader_charges_from_the_first_layer_up_e": [0.51], "Hirshfeld_moments_from_the_first_layer_up_muB": [-0.03], "top_layer's_d_band_centre_within_-10_to_8_eV_of_the_Fermi_level_eV": 0.71, "work_function_eV": 5.08, "atoms_ang": ["Pd 0.000 0.000 2.000", "Pd 1.376 1.376 3.945", "Pd 0.000 0.000 5.886", "Pd 1.376 1.376 7.840", "Pd 0.000 0.000 9.794", "Pd 1.376 1.376 11.742", "Pd 0.000 0.000 13.683", "Pd 1.376 1.376 15.647", "Pd 0.000 0.000 17.663", "Ta 1.376 1.376 19.624"]}, "with 2 layers": {"neighbours_beneath_from_the_first_layer_up": ["4 Pd at 2.79 Å, and straight above Pd at a depth of 4.02 Å", "4 Ta at 2.96 Å, and straight above Pd at a depth of 4.23 Å"], "bader_charges_from_the_first_layer_up_e": [0.62, -0.1], "Hirshfeld_moments_from_the_first_layer_up_muB": [-0.01, 0.0], "top_layer's_d_band_centre_within_-10_to_8_eV_of_the_Fermi_level_eV": 1.11, "work_function_eV": 5.12, "atoms_ang": ["Pd 0.000 0.000 2.000", "Pd 1.376 1.376 3.945", "Pd -0.001 -0.001 5.884", "Pd 1.373 1.373 7.839", "Pd -0.004 -0.004 9.792", "Pd 1.371 1.371 11.740", "Pd -0.006 -0.006 13.681", "Pd 1.370 1.370 15.642", "Pd -0.006 -0.006 17.665", "Ta 1.369 1.369 19.665", "Ta 2.745 2.745 21.890"]}, "with 3 layers": {"neighbours_beneath_from_the_first_layer_up": ["4 Pd at 2.79 Å, and straight above Pd at a depth of 4.02 Å", "4 Ta at 3.05 Å, and straight above Pd at a depth of 4.34 Å", "4 Ta at 3.02 Å, and straight above Ta at a depth of 4.66 Å"], "bader_charges_from_the_first_layer_up_e": [0.49, 0.16, -0.13], "Hirshfeld_moments_from_the_first_layer_up_muB": [-0.01, 0.0, 0.01], "top_layer's_d_band_centre_within_-10_to_8_eV_of_the_Fermi_level_eV": 1.1, "work_function_eV": 4.99, "atoms_ang": ["Pd 0.000 0.000 2.000", "Pd 1.376 1.376 3.945", "Pd 0.000 0.000 5.885", "Pd 1.376 1.376 7.839", "Pd 0.000 0.000 9.792", "Pd 1.376 1.376 11.739", "Pd 0.000 0.000 13.681", "Pd 1.376 1.376 15.643", "Pd 0.000 0.000 17.660", "Ta 1.376 1.376 19.661", "Ta 2.751 2.751 22.004", "Ta 4.126 4.126 24.319"]}, "with the buried layer": {"top_atoms_ang": ["Pd 0.000 0.000 13.698", "Pd 1.376 1.376 15.729", "Ta 0.000 0.000 17.687", "Pd 1.376 1.376 19.621"]}}, "notes_on_the_results": {"doubts": ["The program questioned the state or energy of the stack of 1 in RPBE (unconfirmed_state), the stack of 3 in r²SCAN+rVV10 (unconfirmed_state), the stack of 3 in RPBE (unconfirmed_state), the buried layer in RPBE (unconfirmed_state) and the clean slab in RPBE (unconfirmed_state).", "The clean slab is magnetic in r²SCAN+rVV10 and RPBE, which may be an artefact, and the energies there include whatever of that magnetism the metal quenches."]}, "run_times": ["r²SCAN+rVV10 relaxation of a bulk metal in the DFT code, 2 runs (1 atoms): 9 to 12 s each on 8 vCPUs (AMD EPYC).", "r²SCAN+rVV10 relaxation of a clean slab (9 atoms): 262 s on 16 vCPUs (AMD EPYC).", "r²SCAN+rVV10 relaxation of whole layers, with the search for lower states, in the DFT code, 4 runs (10 to 12 atoms): 370 to 652 s each on 8 vCPUs (AMD EPYC).", "r²SCAN+rVV10 relaxation of whole layers from a shifted start, with no symmetry, in the DFT code, 8 runs (10 to 12 atoms): 163 to 269 s each on 8 vCPUs (AMD EPYC).", "PBEsol relaxation of a bulk metal in the DFT code, 2 runs (1 atoms): 7 to 8 s each on 8 vCPUs (AMD EPYC).", "PBEsol relaxation of a clean slab (9 atoms): 21 s on 16 vCPUs (AMD EPYC).", "PBEsol relaxation of whole layers, with the search for lower states, in the DFT code, 4 runs (10 to 12 atoms): 128 to 213 s each on 8 vCPUs (AMD EPYC).", "PBEsol relaxation of whole layers from a shifted start, with no symmetry, in the DFT code, 4 runs (10 to 12 atoms): 60 to 82 s each on 8 vCPUs (AMD EPYC).", "rev-vdW-DF2 relaxation of a bulk metal in the DFT code, 2 runs (1 atoms): 9 to 11 s each on 8 vCPUs (AMD EPYC).", "rev-vdW-DF2 relaxation of a clean slab (9 atoms): 27 s on 16 vCPUs (AMD EPYC).", "rev-vdW-DF2 relaxation of whole layers, with the search for lower states, in the DFT code, 4 runs (10 to 12 atoms): 139 to 220 s each on 8 vCPUs (AMD EPYC).", "rev-vdW-DF2 relaxation of whole layers from a shifted start, with no symmetry, in the DFT code, 4 runs (10 to 12 atoms): 56 to 107 s each on 8 vCPUs (AMD EPYC).", "RPBE relaxation of a bulk metal in the DFT code, 2 runs (1 atoms): 9 to 12 s each on 8 vCPUs (AMD EPYC).", "RPBE relaxation of a clean slab (9 atoms): 18 s on 16 vCPUs (AMD EPYC).", "RPBE relaxation of whole layers, with the search for lower states, in the DFT code, 4 runs (10 to 12 atoms): 162 to 348 s each on 8 vCPUs (AMD EPYC).", "RPBE relaxation of whole layers from a shifted start, with no symmetry, in the DFT code, 4 runs (10 to 12 atoms): 142 to 229 s each on 8 vCPUs (AMD EPYC).", "r²SCAN+rVV10 single point of a clean slab, with the search for lower states, in the DFT code (9 atoms): 216 s on 16 vCPUs (AMD EPYC).", "r²SCAN+rVV10 states of a free atom in the DFT code (1 atoms): 49 s on 8 vCPUs (AMD EPYC).", "PBEsol single point of a clean slab, with the search for lower states, in the DFT code (9 atoms): 96 s on 16 vCPUs (AMD EPYC).", "PBEsol states of a free atom in the DFT code (1 atoms): 16 s on 8 vCPUs (AMD EPYC).", "rev-vdW-DF2 single point of a clean slab, with the search for lower states, in the DFT code (9 atoms): 69 s on 16 vCPUs (AMD EPYC).", "rev-vdW-DF2 states of a free atom in the DFT code (1 atoms): 31 s on 8 vCPUs (AMD EPYC).", "RPBE single point of a clean slab, with the search for lower states, in the DFT code (9 atoms): 121 s on 16 vCPUs (AMD EPYC).", "RPBE states of a free atom in the DFT code (1 atoms): 17 s on 8 vCPUs (AMD EPYC)."]}